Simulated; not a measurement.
{"formula": "CaCdSi2O6", "space_group": "P-1", "property": "Bader charges", "method": {"name": "r²SCAN, with Bader's analysis of the density", "program": "our DFT code", "known_error": "In our tests on over 100 crystals, our DFT code's and VASP's mean charges of an element differed by 0.01 e in the median, and by about 0.3 e at most, in perchlorates, where our DFT code's match a calculation with all the electrons."}, "notes": ["Sites are numbered by element in the order of the structure's list, and are given only where an element's atoms differ by 0.05 e or more.", "A Bader charge is not an oxidation state: in a salt it's usually smaller, and in an alloy it also counts how the atoms share the space.", "Our own script averages the atoms' charges, and gives any maximum of the density on a bond between two like atoms of a non-metal or metalloid to those atoms.", "The remaining notes are on the crystal's structure and ground state.", "The gap in r²SCAN is typically 20 to 30% too narrow, by our tests."], "structure": {"cell": {"a": 7.306, "b": 7.881, "c": 7.858, "alpha": 79.7, "beta": 76.03, "gamma": 62.62}, "sites": [["Ca", "1a", 0, 0, 0], ["Ca", "2i", 0.0578, 0.2599, 0.2976], ["Cd", "1d", 0.5, 0, 0], ["Cd", "2i", 0.45, 0.7489, 0.6933], ["Si", "2i", 0.1811, 0.2371, 0.6836], ["Si", "2i", 0.2512, 0.7661, 0.3171], ["Si", "2i", 0.3011, 0.4569, 0.8971], ["O", "2i", 0.0647, 0.7161, 0.2955], ["O", "2i", 0.1719, 0.4145, 0.7742], ["O", "2i", 0.1824, 0.6859, 0.9036], ["O", "2i", 0.2267, 0.9605, 0.1936], ["O", "2i", 0.2328, 0.7784, 0.5213], ["O", "2i", 0.2736, 0.2409, 0.4777], ["O", "2i", 0.2907, 0.0404, 0.8022], ["O", "2i", 0.3257, 0.3141, 0.073], ["O", "2i", 0.4678, 0.5862, 0.2317]], "relaxed_in": "r²SCAN", "starting_structure": "a guess, made by putting other elements into another crystal's structure, and relaxing or resizing it with learned potentials"}, "values": {"mean_charges_e": {"Ca": 1.64, "Cd": 1.39, "Si": 3.32, "O": -1.61}, "charges_of_unlike_sites_e": {"O1": -1.7, "O2": -1.7, "O3": -1.59, "O4": -1.59, "O5": -1.58, "O6": -1.57, "O7": -1.55, "O8": -1.56, "O9": -1.67}, "mean_basin_volumes_Å3": {"Ca": 12.0, "Cd": 15.0, "Si": 2.8, "O": 16.2}}, "ground_state": {"method": "r²SCAN", "program": "our DFT code", "energy_above_hull_meV_per_atom": 0, "magnetic_order": "none"}, "run_times": {"this_property": ["Our DFT code, r²SCAN single point with Bader charges (30 atoms, 120 k-points): 40 s on 16 vCPUs (Intel Xeon)."]}}